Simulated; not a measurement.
{"material": "Fd-3m Ge(110) on Pnma ScAlO₃(100)", "family": "junctions of semiconductors and insulators", "design": {"substrate": "ScAlO3", "film": "Ge", "fit": 1}, "method": "One abrupt interface between two stoichiometric slabs in vacuum, at 0 K, with the film strained to the substrate. Indices are on the axes of each space group's standard setting. Each crystal was relaxed beforehand in r²SCAN+rVV10 in VASP. The learned potential PET-MAD ranked its faces and endings, and with D3 chose the arrangement, and but for magnetic metals and some other magnets set the film's thinning and inner displacements and each slab's far face, which DFT holds as they are. r²SCAN+rVV10 in our DFT code (PAW, 480 eV, dipole correction) relaxed up to 6 Å on each side of the interface, and the same atoms of each slab alone, for up to three pairs of endings. The values are those of the pair with the highest work of separation less the cost of its two cuts, which is the potential's less what the bare slabs gain in DFT. Band edges are those of the unstrained bulk crystals in HSE06, plus any spin–orbit shift from r²SCAN in VASP, lined up by the atoms' potentials in each slab's middle, and followed to the interface along any field there.", "check_against_measurements": {"summary": "The valence offsets were compared with published measurements on 103 pairs, whatever face was measured, and the conduction offsets on 40, many of them derived from measured gaps. They were 0.91 and 0.93 eV off (root mean square). Half of the valence offsets were within 0.38 eV, but 19 missed by over 1 eV, and the worst by 3.9 eV. Sorted afterwards, those with a face that is said to be made neutral by a partly filled plane, or with a warning of a field, did no better than predicting no change, and those with a gap of over 6 eV were about 1.2 eV off. The work and the dipole are unchecked. About a fifth of the library was added after this comparison: most of its magnets, ordered alloys and semimetals, every crystal of over 24 atoms, and those with Pr, Nd or a noble gas.", "properties": {"valence offset": {"bar": "missed, with a mean error in a change of 0.92 eV, against a bar of 0.35 and 1.76 for predicting no change", "least_change_taken_as_resolved": "0.95 eV"}, "conduction offset": {"bar": "missed, with a mean error in a change of 0.70 eV, against a bar of 0.35 and 1.42 for predicting no change", "least_change_taken_as_resolved": "0.95 eV"}}}, "known_limit": "Our DFT code often warns that a k-mesh, which is shifted off Γ, lacks the crystal's symmetry. For 107 bulk crystals with that warning, the HSE06 gaps were within 0.1 eV of VASP's. Its effect on the slabs is untested.", "warnings": ["Nothing tests how far the two crystals would react in time, or whether this interface could be grown. Other faces, endings or oxygen contents can give very different values."], "caution": "Some of these results are doubtful; see the notes after them.", "substrate": {"formula": "ScAlO3", "space_group": "Pnma", "lattice_lengths_A": [5.224, 7.183, 4.926], "face": "(100)", "cells_in_the_ending": 1, "outer_planes_before_relaxing": "O₂, ScO at 0.7 Å, Al₂O at 1.1 Å, Sc at 1.4 Å", "on_the_relaxed_bare_face": "each element's outermost atom lies at a depth of 0.0 Å for O, 0.6 Å for Sc and 0.9 Å for Al", "hse06_gap_eV": 6.54, "r2scan_rvv10_gap_without_spin_orbit_coupling_eV": 5.15, "spin_orbit_coupling_included": false, "bare_ionisation_energy_eV": 7.93, "bare_electron_affinity_eV": 1.39}, "film": {"formula": "Ge", "space_group": "Fd-3m", "lattice_lengths_A": [5.658, 5.658, 5.658], "face": "(110)", "cells_in_the_ending": 1, "outer_planes_before_relaxing": "Ge₂, Ge₂ at 2.0 Å", "note": "The lattice lengths are the unstrained crystal's, and the bare levels the strained film's.", "hse06_gap_eV": 0.67, "r2scan_rvv10_gap_without_spin_orbit_coupling_eV": 0.44, "spin_orbit_coupling_included": true, "bare_ionisation_energy_eV": 4.62, "bare_electron_affinity_eV": 3.95}, "fit": "3 cells of Ge(110) on 2 of ScAlO₃(100), with [1-1-2] along [010], in 70.8 Å² and 212 atoms; the film is strained by +3.7% and +0.5% in the plane and −1.0% along its normal", "values": {"valence_offset_eV": 4.27, "conduction_offset_eV": -1.59, "work_of_separation_J_per_m2": 0.99, "shortest_distance_across_A": 1.91, "interface_dipole_eV": 0.96, "alignment": "straddling (type I), with the lower conduction edge in Ge and the higher valence edge in Ge"}, "standard_errors": {}, "definitions": {"valence_offset_eV": "The film's valence edge less the substrate's.", "conduction_offset_eV": "The film's conduction edge less the substrate's.", "work_of_separation_J_per_m2": "The energy to part the interface into two relaxed slabs, with the film still strained.", "shortest_distance_across_A": "The shortest distance between an atom of the substrate and one of the film.", "interface_dipole_eV": "How far joining raises the film's levels against the substrate's, from where a common vacuum level puts them."}, "search": ["the learned potential PET-MAD, with D3's dispersion, relaxed 32 placings, and has a work of separation of 1.00 J/m² for this one", "ScAlO₃ ends, before relaxing and in one cell of its face, in O₂, ScO at 0.7 Å, Al₂O at 1.1 Å, Sc at 1.4 Å", "Ge ends, before relaxing and in one cell of its face, in Ge₂, Ge₂ at 2.0 Å", "the far face of Ge, away from the interface, is capped with hydrogen, which the count of atoms includes"], "other_endings": [], "bonding": "shortest distance across 1.91 Å (Ge–O, the film's atom first); contacts within 1.17 times their covalent radii and 0.7 Å of both atoms' shortest: Ge–O 4.2 per nm² at 1.91–1.99 Å, Ge–Sc 4.2 per nm² at 2.65–3.12 Å, Ge–Al 1.4 per nm² at 2.74 Å", "structure": {"cell_A": [[0.0, 7.183, 0.0], [-9.851, 0.0, 0.0], [0.0, 0.0, 53.76]], "symbols": "O O Sc O Al Al O Sc O O O O Sc O Al Al O Sc O O O O Sc O Al Al O Sc O O O O Sc O Al Al O Sc O O O O Sc O Al Al O Sc O O O O Sc O Al Al O Sc O O O O Sc O Al Al O Sc O O O O Sc O Al Al O Sc O O O O Sc O Al Al O Sc O O O O Sc O Al Al O Sc O O O O Sc O Al Al O Sc O O O O Sc O Al Al O Sc O O O O Sc O Al Al O Sc O O O O Sc O Al Al O Sc O O Ge Ge Ge Ge Ge Ge Ge Ge Ge Ge Ge Ge Ge Ge Ge Ge Ge Ge Ge Ge Ge Ge H H Ge Ge Ge Ge Ge Ge Ge Ge Ge Ge Ge Ge Ge Ge Ge Ge Ge Ge Ge Ge Ge Ge H H Ge Ge Ge Ge Ge Ge Ge Ge Ge Ge Ge Ge Ge Ge Ge Ge Ge Ge Ge Ge Ge Ge H H", "substrate_atoms": 140, "positions_from_the_learned_potential_A": [[-1.66, 3.43, 6.74], [-1.66, 0.16, 6.74], [-2.31, 5.39, 7.34], [-4.39, 1.8, 7.27], [-5.03, 0.12, 7.69], [-5.03, 3.47, 7.69], [-0.35, 5.39, 7.66], [-2.44, 1.8, 7.74], [-3.45, 4.02, 8.58], [-3.45, 6.75, 8.58], [-0.92, 3.17, 9.26], [-0.92, 0.42, 9.26], [-4.77, 5.39, 9.83], [-3.07, 1.8, 9.93], [-2.48, 0.03, 10.18], [-2.48, 3.56, 10.18], [-1.88, 5.39, 10.35], [-0.1, 1.8, 10.59], [-3.97, 4.04, 11.22], [-3.97, 6.74, 11.22], [-1.52, 3.16, 11.79], [-1.52, 0.43, 11.79], [-2.57, 5.39, 12.44], [-4.34, 1.8, 12.58], [-4.93, 0.0, 12.81], [-4.93, 3.59, 12.81], [-0.59, 5.39, 13.03], [-2.36, 1.8, 13.17], [-3.4, 4.03, 13.82], [-3.4, 6.75, 13.82], [-0.94, 3.16, 14.4], [-0.94, 0.43, 14.4], [-4.82, 5.39, 15.05], [-3.05, 1.8, 15.19], [-2.46, 0.0, 15.42], [-2.46, 3.59, 15.42], [-1.88, 5.39, 15.64], [-0.1, 1.8, 15.78], [-3.98, 4.03, 16.44], [-3.98, 6.75, 16.44], [-1.52, 3.16, 17.01], [-1.52, 0.43, 17.01], [-2.57, 5.39, 17.67], [-4.34, 1.8, 17.81], [-4.93, 0.0, 18.03], [-4.93, 3.59, 18.03], [-0.59, 5.39, 18.26], [-2.36, 1.8, 18.4], [-3.4, 4.03, 19.05], [-3.4, 6.75, 19.05], [-0.94, 3.15, 19.63], [-0.94, 0.43, 19.64], [-4.82, 5.4, 20.24], [-3.04, 1.79, 20.45], [-2.46, 7.16, 20.64], [-2.47, 3.62, 20.6], [-1.88, 5.39, 20.86], [-0.13, 1.79, 20.98], [-4.04, 3.99, 21.57], [-3.99, 6.74, 21.67], [-1.48, 3.19, 22.2], [-1.51, 0.46, 22.24], [-2.55, 5.31, 22.91], [-4.46, 1.76, 23.04], [-4.85, 7.11, 23.28], [-4.88, 3.7, 23.21], [-0.61, 5.37, 23.45], [-2.54, 1.92, 23.47], [-3.29, 3.85, 24.02], [-3.18, 6.8, 24.23], [-6.59, 3.43, 6.74], [-6.59, 0.16, 6.74], [-7.24, 5.39, 7.34], [-9.31, 1.8, 7.27], [-0.1, 0.12, 7.69], [-0.1, 3.47, 7.69], [-5.28, 5.39, 7.66], [-7.37, 1.8, 7.74], [-8.37, 4.02, 8.58], [-8.37, 6.75, 8.58], [-5.85, 3.17, 9.26], [-5.85, 0.42, 9.26], [-9.7, 5.39, 9.83], [-8.0, 1.8, 9.93], [-7.4, 0.03, 10.18], [-7.4, 3.56, 10.18], [-6.81, 5.39, 10.35], [-5.03, 1.8, 10.59], [-8.89, 4.04, 11.22], [-8.89, 6.74, 11.22], [-6.45, 3.16, 11.79], [-6.45, 0.43, 11.79], [-7.49, 5.39, 12.44], [-9.27, 1.8, 12.58], [0.0, 0.0, 12.81], [0.0, 3.59, 12.81], [-5.51, 5.39, 13.03], [-7.28, 1.8, 13.17], [-8.33, 4.03, 13.82], [-8.33, 6.75, 13.82], [-5.87, 3.16, 14.4], [-5.87, 0.43, 14.4], [-9.75, 5.39, 15.05], [-7.97, 1.8, 15.19], [-7.39, 0.0, 15.42], [-7.39, 3.59, 15.42], [-6.8, 5.39, 15.64], [-5.03, 1.8, 15.78], [-8.91, 4.03, 16.44], [-8.91, 6.75, 16.44], [-6.45, 3.16, 17.01], [-6.45, 0.43, 17.01], [-7.49, 5.39, 17.67], [-9.27, 1.8, 17.81], [0.0, 0.0, 18.03], [0.0, 3.59, 18.03], [-5.51, 5.39, 18.26], [-7.28, 1.8, 18.4], [-8.33, 4.03, 19.05], [-8.33, 6.75, 19.05], [-5.88, 3.15, 19.65], [-5.86, 0.43, 19.68], [-9.75, 5.39, 20.22], [-7.96, 1.79, 20.49], [-7.39, 7.17, 20.65], [-7.38, 3.61, 20.65], [-6.78, 5.39, 20.92], [-5.01, 1.81, 20.99], [-8.88, 4.05, 21.62], [-8.9, 6.74, 21.63], [-6.49, 3.2, 22.41], [-6.52, 0.38, 22.42], [-7.41, 5.41, 22.95], [-9.44, 1.8, 23.15], [-0.01, 7.08, 23.1], [-9.82, 3.7, 23.1], [-5.5, 5.42, 23.55], [-7.44, 1.78, 23.66], [-8.42, 3.83, 24.25], [-8.49, 6.91, 24.32], [-9.46, 6.45, 45.74], [-8.62, 4.14, 45.74], [-9.45, 2.88, 43.81], [-2.07, 2.91, 43.81], [-9.45, 6.48, 41.83], [-8.64, 4.11, 41.83], [-9.45, 2.88, 39.85], [-8.64, 0.51, 39.85], [-9.45, 6.48, 37.87], [-8.64, 4.11, 37.87], [-9.45, 2.88, 35.88], [-2.07, 2.91, 35.88], [-9.45, 6.48, 33.9], [-8.64, 4.11, 33.9], [-9.45, 2.88, 31.92], [-8.64, 0.51, 31.92], [-9.45, 6.47, 29.92], [-8.64, 4.09, 29.9], [-9.5, 2.86, 27.91], [-2.1, 2.95, 28.07], [-9.45, 6.46, 25.96], [-8.41, 4.2, 26.12], [-8.95, 7.13, 47.02], [-9.14, 3.45, 47.01], [-2.9, 1.66, 45.74], [-2.06, 6.53, 45.74], [-2.88, 5.28, 43.81], [-5.35, 5.31, 43.81], [-2.88, 1.69, 41.83], [-2.07, 6.5, 41.83], [-2.88, 5.28, 39.85], [-2.07, 2.91, 39.85], [-2.88, 1.69, 37.87], [-2.07, 6.5, 37.87], [-2.88, 5.28, 35.88], [-5.35, 5.3, 35.88], [-2.88, 1.69, 33.9], [-2.07, 6.5, 33.9], [-2.88, 5.28, 31.92], [-2.07, 2.91, 31.92], [-2.9, 1.68, 29.99], [-2.07, 6.51, 29.92], [-2.85, 5.29, 27.91], [-5.3, 5.28, 28.01], [-2.9, 1.9, 26.09], [-2.25, 6.77, 25.96], [-2.38, 2.35, 47.02], [-2.57, 5.85, 47.01], [-6.18, 4.06, 45.74], [-5.34, 1.74, 45.74], [-6.17, 0.49, 43.81], [-8.63, 0.52, 43.81], [-6.16, 4.08, 41.83], [-5.35, 1.71, 41.83], [-6.17, 0.49, 39.85], [-5.35, 5.3, 39.85], [-6.17, 4.08, 37.87], [-5.35, 1.71, 37.87], [-6.17, 0.49, 35.88], [-8.64, 0.51, 35.88], [-6.17, 4.08, 33.9], [-5.35, 1.71, 33.9], [-6.17, 0.49, 31.92], [-5.35, 5.3, 31.92], [-6.16, 4.05, 29.96], [-5.37, 1.68, 29.93], [-6.17, 0.44, 27.95], [-8.63, 0.53, 27.94], [-6.0, 3.88, 26.16], [-5.42, 1.47, 25.86], [-5.67, 4.74, 47.02], [-5.86, 1.06, 47.01]], "relaxed_positions_A": [[-1.66, 3.43, 6.74], [-1.66, 0.16, 6.74], [-2.31, 5.39, 7.34], [-4.39, 1.8, 7.27], [-5.03, 0.12, 7.69], [-5.03, 3.47, 7.69], [-0.35, 5.39, 7.66], [-2.44, 1.8, 7.74], [-3.45, 4.02, 8.58], [-3.45, 6.75, 8.58], [-0.92, 3.17, 9.26], [-0.92, 0.42, 9.26], [-4.77, 5.39, 9.83], [-3.07, 1.8, 9.93], [-2.48, 0.03, 10.18], [-2.48, 3.56, 10.18], [-1.88, 5.39, 10.35], [-0.1, 1.8, 10.59], [-3.97, 4.04, 11.22], [-3.97, 6.74, 11.22], [-1.52, 3.16, 11.79], [-1.52, 0.43, 11.79], [-2.57, 5.39, 12.44], [-4.34, 1.8, 12.58], [-4.93, 0.0, 12.81], [-4.93, 3.59, 12.81], [-0.59, 5.39, 13.03], [-2.36, 1.8, 13.17], [-3.4, 4.03, 13.82], [-3.4, 6.75, 13.82], [-0.94, 3.16, 14.4], [-0.94, 0.43, 14.4], [-4.82, 5.39, 15.05], [-3.05, 1.8, 15.19], [-2.46, 0.0, 15.42], [-2.46, 3.59, 15.42], [-1.88, 5.39, 15.64], [-0.1, 1.8, 15.78], [-3.98, 4.03, 16.44], [-3.98, 6.75, 16.44], [-1.52, 3.16, 17.01], [-1.52, 0.43, 17.01], [-2.57, 5.39, 17.67], [-4.34, 1.8, 17.81], [-4.93, 0.0, 18.03], [-4.93, 3.59, 18.03], [-0.59, 5.39, 18.26], [-2.36, 1.8, 18.4], [-3.4, 4.03, 19.05], [-3.4, 6.75, 19.05], [-0.95, 3.14, 19.61], [-0.94, 0.44, 19.62], [-4.81, 5.41, 20.29], [-3.05, 1.8, 20.44], [-2.46, 7.17, 20.66], [-2.47, 3.6, 20.61], [-1.88, 5.39, 20.84], [-0.12, 1.79, 20.99], [-4.04, 3.99, 21.59], [-3.99, 6.76, 21.67], [-1.46, 3.17, 22.19], [-1.48, 0.47, 22.22], [-2.56, 5.29, 22.9], [-4.47, 1.77, 23.06], [-4.85, 7.13, 23.34], [-4.9, 3.7, 23.32], [-0.6, 5.36, 23.42], [-2.54, 1.91, 23.48], [-3.24, 3.82, 24.03], [-3.13, 6.76, 24.21], [-6.59, 3.43, 6.74], [-6.59, 0.16, 6.74], [-7.24, 5.39, 7.34], [-9.31, 1.8, 7.27], [-0.1, 0.12, 7.69], [-0.1, 3.47, 7.69], [-5.28, 5.39, 7.66], [-7.37, 1.8, 7.74], [-8.37, 4.02, 8.58], [-8.37, 6.75, 8.58], [-5.85, 3.17, 9.26], [-5.85, 0.42, 9.26], [-9.7, 5.39, 9.83], [-8.0, 1.8, 9.93], [-7.4, 0.03, 10.18], [-7.4, 3.56, 10.18], [-6.81, 5.39, 10.35], [-5.03, 1.8, 10.59], [-8.89, 4.04, 11.22], [-8.89, 6.74, 11.22], [-6.45, 3.16, 11.79], [-6.45, 0.43, 11.79], [-7.49, 5.39, 12.44], [-9.27, 1.8, 12.58], [0.0, 0.0, 12.81], [0.0, 3.59, 12.81], [-5.51, 5.39, 13.03], [-7.28, 1.8, 13.17], [-8.33, 4.03, 13.82], [-8.33, 6.75, 13.82], [-5.87, 3.16, 14.4], [-5.87, 0.43, 14.4], [-9.75, 5.39, 15.05], [-7.97, 1.8, 15.19], [-7.39, 0.0, 15.42], [-7.39, 3.59, 15.42], [-6.8, 5.39, 15.64], [-5.03, 1.8, 15.78], [-8.91, 4.03, 16.44], [-8.91, 6.75, 16.44], [-6.45, 3.16, 17.01], [-6.45, 0.43, 17.01], [-7.49, 5.39, 17.67], [-9.27, 1.8, 17.81], [0.0, 0.0, 18.03], [0.0, 3.59, 18.03], [-5.51, 5.39, 18.26], [-7.28, 1.8, 18.4], [-8.33, 4.03, 19.05], [-8.33, 6.75, 19.05], [-5.88, 3.15, 19.63], [-5.86, 0.44, 19.66], [-9.75, 5.39, 20.24], [-7.96, 1.79, 20.45], [-7.37, 7.18, 20.66], [-7.37, 3.6, 20.65], [-6.78, 5.4, 20.9], [-5.03, 1.82, 21.05], [-8.89, 4.03, 21.59], [-8.9, 6.73, 21.62], [-6.47, 3.19, 22.33], [-6.53, 0.41, 22.38], [-7.39, 5.43, 22.96], [-9.39, 1.78, 23.13], [0.01, 7.08, 23.1], [-9.81, 3.7, 23.08], [-5.49, 5.45, 23.47], [-7.37, 1.83, 23.7], [-8.4, 3.82, 24.18], [-8.48, 6.86, 24.33], [-9.4, 6.18, 45.64], [-8.56, 3.86, 45.64], [-9.39, 2.61, 43.71], [-2.01, 2.64, 43.71], [-9.39, 6.2, 41.73], [-8.58, 3.83, 41.73], [-9.39, 2.61, 39.75], [-8.58, 0.24, 39.75], [-9.39, 6.2, 37.77], [-8.58, 3.83, 37.77], [-9.39, 2.61, 35.79], [-2.01, 2.63, 35.79], [-9.39, 6.2, 33.81], [-8.58, 3.83, 33.81], [-9.39, 2.61, 31.83], [-8.58, 0.24, 31.83], [-9.41, 6.22, 29.84], [-8.56, 3.84, 29.82], [-9.42, 2.64, 27.83], [-2.01, 2.74, 28.04], [-9.38, 6.29, 25.94], [-8.32, 4.05, 26.08], [-8.89, 6.86, 46.93], [-9.08, 3.18, 46.92], [-2.84, 1.39, 45.64], [-2.0, 6.26, 45.64], [-2.82, 5.0, 43.71], [-5.29, 5.03, 43.71], [-2.82, 1.41, 41.73], [-2.01, 6.23, 41.73], [-2.82, 5.0, 39.75], [-2.01, 2.63, 39.75], [-2.82, 1.41, 37.77], [-2.01, 6.23, 37.77], [-2.82, 5.0, 35.79], [-5.29, 5.03, 35.79], [-2.82, 1.41, 33.81], [-2.01, 6.23, 33.81], [-2.82, 5.0, 31.83], [-2.01, 2.63, 31.83], [-2.84, 1.43, 29.91], [-2.02, 6.26, 29.83], [-2.82, 5.06, 27.83], [-5.26, 4.88, 27.86], [-2.9, 1.71, 26.1], [-2.18, 6.62, 25.95], [-2.32, 2.07, 46.93], [-2.51, 5.57, 46.92], [-6.12, 3.78, 45.64], [-5.28, 1.47, 45.64], [-6.11, 0.21, 43.71], [-8.57, 0.24, 43.71], [-6.11, 3.81, 41.73], [-5.29, 1.44, 41.73], [-6.11, 0.22, 39.75], [-5.29, 5.03, 39.75], [-6.11, 3.81, 37.77], [-5.29, 1.44, 37.77], [-6.11, 0.22, 35.79], [-8.58, 0.24, 35.79], [-6.11, 3.81, 33.81], [-5.29, 1.44, 33.81], [-6.11, 0.22, 31.83], [-5.29, 5.03, 31.83], [-6.09, 3.75, 29.86], [-5.3, 1.37, 29.85], [-6.09, 0.06, 27.91], [-8.54, 0.32, 27.91], [-5.92, 3.55, 25.87], [-5.38, 1.12, 25.88], [-5.61, 4.46, 46.93], [-5.8, 0.78, 46.92]], "largest_force_eV_per_A": 0.059}, "notes_on_the_results": {"warnings": ["Alone, the slab of Ge has states deep in its gap, as a face that isn't fully reconstructed does. Its bare levels, the dipole and the work may therefore be far from a real surface's, and so may the line-up where the crystals hardly bond."]}, "run_times": ["structure search with the learned potential PET-MAD and D3 (212 atoms): 438 s on 16 vCPUs (AMD EPYC).", "r²SCAN+rVV10 potentials and edges of a bulk crystal in our DFT code, 2 runs (2 to 20 atoms): 3 to 5 s each on 16 vCPUs (AMD EPYC).", "HSE06 band edges of a bulk crystal in our DFT code, 2 runs (2 to 20 atoms): 4 to 11 s each on 16 vCPUs (AMD EPYC).", "r²SCAN+rVV10 relaxation of a slab in our DFT code, 3 runs (72 to 212 atoms): 78 to 763 s each on 16 vCPUs (AMD EPYC, Intel Xeon).", "r²SCAN+rVV10 single point of a slab in our DFT code, 3 runs (72 to 212 atoms): 32 to 222 s each on 16 vCPUs (AMD EPYC, Intel Xeon)."]}